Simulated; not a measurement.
{"formula": "Fe5Ga", "space_group": "C2/m", "property": "magnetocrystalline anisotropy and orbital moments", "method": {"name": "r²SCAN with spin–orbit coupling, in the projected form, by second variation, summed by tetrahedra, without the spins' canting", "program": "dft", "known_error": "On 20 ferromagnetic metals in our tests, given their measured structures and orders, it had the measured easy direction for 16 and the anisotropy constant within a factor of two for 10, but another order can reverse its sign. r²SCAN has no unique form for spins that can tilt. On 60 random magnets with small cells, in the DFT code but with smearing, older PAW data and coarser k-meshes, the spin–orbit part in its multicollinear form, which we trust less, differed from the projected form's by a median of 21%, and had the other sign for 6."}, "notes": ["Spin–orbit coupling is added to the collinear state by second variation. In r²SCAN the spin moments within atomic spheres are Fe1 2.75, Fe2 2.62, Fe3 2.71, Ga −0.12 μB.", "The anisotropy field is 2K/M, the magnetic hardness is √(K/μ₀M²), and the bound on the energy product is for a coercivity as large as that field.", "The anisotropy is for 0 K, and includes the dipolar energy. We haven't tested the orbital moments against measurements.", "An element's sites are numbered as they come in the structure.", "The remaining notes are on the crystal's structure and ground state.", "r²SCAN can give a metal moments that are too large, or that the real one lacks, and can choose the wrong order."], "values": {"anisotropy_constant_MJ_per_m3": 0.17, "anisotropy_energy_meV_per_magnetic_atom": 0.015, "easy_axis": "[0.35 0 1]", "hard_axis": "b", "direction_is_clear_of_the_k_point_error": true, "anisotropy_field_T": 0.21, "magnetic_hardness_parameter": 0.23, "bound_on_the_energy_product_kJ_per_m3": 306, "spin_magnetisation_T": 2.05, "orbital_moments_μB": {"spins along [0.35 0 1]": {"Fe1": 0.051, "Fe2": 0.051, "Fe3": 0.047}, "spins along [1 0 −0.06]": {"Fe1": 0.049, "Fe2": 0.05, "Fe3": 0.049}}}, "structure": {"cell": {"a": 8.651, "b": 4.078, "c": 5.019, "beta": 125.85}, "sites": [["Fe", "2a", 0, 0, 0], ["Fe", "4i", 0.3284, 0, 0.1534], ["Fe", "4i", 0.3388, 0, 0.6638], ["Ga", "2c", 0, 0, 0.5]], "relaxed_in": "r²SCAN", "starting_structure": "a guess, made by putting other elements into another crystal's structure, and relaxing or resizing it with learned potentials"}, "ground_state": {"method": "r²SCAN", "program": "dft", "energy_above_hull_meV_per_atom": 0, "magnetic_order": "ferromagnetic"}, "notes_on_the_results": {"notes": ["The easiest direction is [0.35 0 1]. Spins along [1 0 −0.06] cost 0.0152 meV per magnetic atom more, and along b, the hardest, 0.0265. The barrier between the first two is K = 0.170 MJ/m³, to within about 0.021 from the k-points and how they are summed.", "In meV per magnetic atom, the energy along [1 0 −0.06] less that along [0.35 0 1] is made of +0.0187 from spin–orbit coupling in second variation with smearing, −0.0022 from removing the smearing and −0.0012 from the dipolar fields between the atoms (without a sample's shape). Half the change in each element's spin–orbit energy is Fe +0.0195, Ga −0.0009. That splits what two elements cause together equally between them, and would add up to the first part if second order were exact.", "Orbital moments are means over a site's atoms, projected on orthogonalised (Löwdin) atomic orbitals, in second variation, and positive where parallel to the atom's spin.", "The dipolar part is summed over the spin density of the run without spin–orbit coupling. It leaves out each atom's field on itself, taking an atom to be all the points that lie nearest to it.", "In its projected form, r²SCAN sees the spin density only along the direction that is being tested, so a tilt of the spins away from that direction has no exchange field. Symmetry lets the spins cant when they lie along some of these directions. The projected form leaves out the energy of that canting, which can exceed the whole anisotropy, and reverse its sign.", "The finest k-mesh has 4,800 points. The directions' energies are summed on it by tetrahedra, which have no smearing but converge more slowly with the k-mesh. The density, the spin and orbital moments and the elements' shares have a Gaussian smearing of 0.1 eV. The PAW data and the cutoff, of 561 eV, are the defaults of the DFT code."]}, "run_times": {"this_property": ["r²SCAN single point (6 atoms, 600 k-points, spin-polarised): 28 s on 4 vCPUs (Intel Xeon).", "NumPy and SciPy, dipolar sum over the spin density: 3 s on 4 vCPUs (Intel Xeon).", "r²SCAN single point with force-theorem magnetic anisotropy, continued from the converged state (6 atoms, 600 k-points, 4,800-point k-mesh for the non-self-consistent bands, spin-polarised): 5.0 min on 4 vCPUs (Intel Xeon).", "Together these used 22 vCPU-minutes."]}}